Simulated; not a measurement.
{"formula": "Pd6Au5S", "space_group": "Immm", "property": "orbital make-up of the electronic states", "method": {"name": "r²SCAN, with Löwdin's projections of the states", "program": "our DFT code", "known_error": "In our tests on 61 crystals, our DFT code and VASP agreed within 0.05 eV on a centre and 1 point on a share nine times in ten, but another choice of orbitals often changes a share by 10 to 60% of itself, and typically moves a centre by 0.1 eV, or by 0.3 for an early metal's d and 0.7 for a metal's p."}, "notes": ["Our DFT code projects the states on free atoms' orbitals, made orthogonal by Löwdin's method, and our own script averages over energy, so counts and shares are approximate.", "A shell's centre is the mean energy of the middle 80% of its filled states, over all its element's atoms, and its marks are the means around their 10% and 90% points. Its count includes its share of the bonds, so a formally empty shell has one too.", "Energies are from the Fermi level, and states are counted down to −12 eV, or −17 for S 3p. A shell may have gaps between its marks, so its centre is a mean and needn't be a level. Weight in a distant band can pull a mark far out, and the centre too.", "Densities of states are of both spins, and are converged to about 5%, except beside narrow peaks and in dips. Those at the Fermi level are averaged over about 0.1 eV, so beside a steep edge they take in its tail.", "The rest of the states lies in shells that aren't named, such as most elements' outer s, or in no orbital, as between the atoms. Most metals' empty p shells aren't projected on, so their neighbours' counts and shares take in part of that weight.", "These states are calculated without spin–orbit coupling, which would split Au 5d."], "values": {"filled_shells": {"Pd 4d": {"electrons_per_atom": 9.3, "centre_eV": -2.53, "lower_mark_eV": -5.2, "upper_mark_eV": -0.9}, "Au 5d": {"electrons_per_atom": 9.7, "centre_eV": -3.97, "lower_mark_eV": -5.6, "upper_mark_eV": -1.5}, "S 3p": {"electrons_per_atom": 4.2, "centre_eV": -5.98, "lower_mark_eV": -7.3, "upper_mark_eV": -1.4}}, "states_at_the_fermi_level_per_eV_per_atom": 0.37, "mean_states_per_eV_per_atom_in_ranges_from_the_fermi_level": {"−1.5 to 0 eV": 1.25, "−0.3 to 0 eV": 0.4, "0 to 0.3 eV": 0.39, "0 to 1.5 eV": 0.33}, "shares_at_the_fermi_level_percent": {"Pd 4d": 52, "S 3p": 15, "Au 5d": 11, "the rest": 22}, "states_at_the_fermi_level_per_eV_per_atom_of_its_element": {"Pd 4d": 0.39, "Au 5d": 0.1, "S 3p": 0.67}}, "structure": {"cell": {"a": 4.396, "b": 6.986, "c": 12.543}, "sites": [["Pd", "4g", 0, 0.2985, 0], ["Pd", "8l", 0, 0.2137, 0.3516], ["Au", "2b", 0, 0.5, 0.5], ["Au", "4i", 0, 0, 0.1515], ["Au", "4j", 0.5, 0, 0.2946], ["S", "2c", 0.5, 0.5, 0]], "relaxed_in": "r²SCAN", "starting_structure": "a guess, made by putting other elements into a known structure and scaling its cell"}, "ground_state": {"method": "r²SCAN", "program": "our DFT code", "energy_above_hull_meV_per_atom": 56, "magnetic_order": "none"}, "notes_on_the_results": {"notes": ["Within 1.5 eV of the Fermi level the density of states, per eV and atom and averaged over about 0.1 eV, is highest (2.28) at −1.40 eV. Within 1.5 eV of the Fermi level it is lowest (0.19) at +0.95 eV."]}, "run_times": {"this_property": ["Our DFT code, r²SCAN single point with density of states (12 atoms, 9×9×9 k-mesh, 16×16×16 k-mesh for the density of states): 92 s on 16 vCPUs (Intel Xeon)."]}}